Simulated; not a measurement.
{"formula": "Na4InSbO6", "space_group": "C2", "property": "elastic stiffness", "method": {"name": "r²SCAN, from the stresses under strains of about 1% with the atoms relaxed, at 0 K", "program": "dft", "known_error": "In our tests of r²SCAN on semiconductors and insulators without moments, the bulk modulus was typically 6% from the measured one (167 crystals), and the shear modulus 4%, mostly too high (57)."}, "notes": ["The constants are the independent ones, in Voigt's notation, with x along a and y in the plane of a and b.", "The first three moduli are a polycrystal's, as Hill's means of Reuss's and Voigt's bounds, and they give the sound speeds and the Debye temperature. The hydrostatic bulk modulus is a single crystal's, in the limit of zero pressure. The minimum conductivity is Cahill's estimate of what vibrations alone would carry in the same solid fully disordered, at high temperature, and isn't the crystal's.", "An elastically stable crystal can still have unstable vibrations.", "The values leave out spin–orbit coupling.", "The remaining notes are on the crystal's structure and ground state.", "The gap in r²SCAN is typically 20 to 30% too narrow, by our tests."], "values": {"bulk_modulus_GPa": 89.5, "shear_modulus_GPa": 57.3, "young_modulus_GPa": 142, "poisson_ratio": 0.24, "elastically_stable": true, "elastic_constants_GPa": {"C11": 205, "C12": 66.6, "C13": 32.7, "C22": 208, "C23": 29.3, "C33": 154, "C44": 38.5, "C55": 44.9, "C66": 69.4, "C15": 7.0, "C25": -2.0, "C35": 1.5, "C46": -3.7}, "density_g_per_cm3": 4.86, "hydrostatic_bulk_modulus_GPa": 87.6, "bulk_modulus_bounds_GPa": [87.6, 91.5], "shear_modulus_bounds_GPa": [54.8, 59.7], "universal_anisotropy_index": 0.49, "bulk_over_shear_modulus": 1.56, "young_moduli_along_x_y_z_GPa": [178, 183, 146], "linear_compressibilities_along_x_y_z_per_TPa": [3.06, 3.08, 5.28], "longitudinal_sound_speed_km_per_s": 5.84, "transverse_sound_speed_km_per_s": 3.43, "mean_sound_speed_km_per_s": 3.81, "debye_temperature_K": 494, "minimum_lattice_thermal_conductivity_W_per_m_K": 1.3}, "structure": {"cell": {"a": 5.573, "b": 9.623, "c": 5.735, "beta": 109.36}, "sites": [["Na", "2a", 0, 0, 0], ["Na", "2a", 0, 0.318, 0], ["Na", "2a", 0, 0.6585, 0], ["Na", "2b", 0, 0.1592, 0.5], ["In", "2b", 0, 0.8264, 0.5], ["Sb", "2b", 0, 0.4918, 0.5], ["O", "4c", 0.205, 0.6475, 0.7132], ["O", "4c", 0.2263, 0.4816, 0.2902], ["O", "4c", 0.2379, 0.3484, 0.714]], "relaxed_in": "r²SCAN", "starting_structure": "a guess, made by putting other elements into another crystal's structure, and relaxing or resizing it with learned potentials"}, "ground_state": {"method": "r²SCAN", "program": "dft", "energy_above_hull_meV_per_atom": 0, "magnetic_order": "none"}, "run_times": {"this_property": ["r²SCAN relaxation in a fixed cell for the elastic constants, 9 runs (12 atoms, 135 k-points): from 7 s to 30 s (both of those: 4 steps) on 16 vCPUs, summing to 2.9 min."]}}